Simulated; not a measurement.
{"reaction": "Al(CH3CH(CH3)O)(CH3)2 + CF3 → Al(CH3C(CH3)O)(CH3)2 + CHF3", "what": "Abstraction in the gas: CF3 takes H from C.", "abbreviations": {"CH3CH(CH3)O": "isopropoxide"}, "about": "One reaction of two uncharged molecules in the gas. The first is a precursor for atomic layer or chemical vapour deposition, a fragment of one or the product of its earlier exchanges, and the other a co-reactant, etchant, by-product or radical that it may meet. Such reactions run where doses overlap, and are only analogues of those on a surface. The reaction was listed by rule, so the same pair may react faster in another way, and its molecules may never have been made. Each is taken as a monomer, though some, such as BH3 and many of Al's, dimerise. Formulas show which atoms are joined, and no multiple bonds.", "method": {"program": "PySCF 2.15.1, in Gaussian basis sets with density fitting. Elements beyond Kr have scalar-relativistic core potentials, and lighter ones no relativity.", "search": "The learned potential OrbMol-v2 searched each molecule's shapes, conformers and spins. It sought the path from random guesses with the bonds half made, and by drawing the free molecules together, and followed each saddle down on both sides. Isomers of one complex are taken to interconvert freely.", "structures": "The lowest few forms of each molecule and the lowest path's saddles were relaxed in ωB97X-D3(BJ), in def2-TZVP with def2-SVP on C and H. So were that path's intermediates, and the reactants' complex and the deepest one where the potential binds them by over 34 kJ/mol, in one whole spin. That functional also gave the harmonic vibrations (by finite differences), the dipoles, the Mayer bond orders and the Hirshfeld charges, whose free atoms are spherical, spin-restricted Hartree–Fock ones.", "energies": "Single points on those structures in def2-TZVPD, with no counterpoise correction. ωB97M-V is the main method, and each molecule has the spin that is lowest in it. Open shells are unrestricted, and so is a singlet saddle, pair's complex or molecule with a partly filled d shell, where ωB97X-D3(BJ) finds that lower. Those states were tested for stability only in that functional, from which the others start. The d⁰ molecules of Cr, Ru and Os were tested too, unless a doubt says otherwise, but are taken as open shells only where all four functionals prefer that by 8 kJ/mol or more, since exact exchange favours it. Other singlet molecules are restricted and untested. r²SCAN has no exact exchange, and usually puts barriers too low. Spin–orbit coupling is left out, but for the levels of free O, OH and halogen atoms, which are from separate first-order PBE0 runs in our DFT code.", "CCSD(T)": "On restricted Hartree–Fock orbitals with a frozen core, in def2-TZVPP, plus MP2's change on going to def2-QZVPP. It isn't extrapolated to a complete basis. Transition metals' outer s and p shells, and the d shells of Ga to Br and In to I, are correlated in these valence bases with no counterpoise correction, which overbinds their saddles and complexes (by up to 26 kJ/mol, or 39%, in a few tests in MP2).", "thermal_terms": "Ideal gases at 1 bar, of rigid rotors with unscaled harmonic vibrations, each in one conformer. The entropy of modes under about 100 cm⁻¹ is damped by Grimme's formula. All the methods share these terms.", "rates": "Transition-state theory from the free reactants over each saddle, with Eckart's tunnelling. That is in series with their meeting, as hard spheres 5 Å across, and with the products' parting, by detailed balance with such a meeting (or for a single product, with its falling apart at kT/h). They're forward rates, in the limit of high pressure, with any complex in a steady state. An error of 10 kJ/mol changes one eightfold at 300 °C. The shared entropies' error can be tenfold too, and isn't in the spread."}, "known_errors": ["Against measurements on small molecules, ωB97M-V missed three of our five marks. Its reaction enthalpies are off by 7 kJ/mol on average (8%) in 27 cases with no transition metal, which passed, and by 20 (24%) in 14 with one, which missed. Its 16 rates of abstraction are off threefold on average, which passed. Its 12 other rates are off twentyfold, and their changes between like cases by 106%, which missed. The worst are its only two of transition metals: Ti(NMe2)4 with NH3 is ten million times too slow, for no known reason, and Fe(CO)4 with H2, which changes spin, 20,000 times too fast. Its 20 activation energies are off by 7 kJ/mol (42%), which missed. In that order CCSD(T), which lacks that Ti case, is off by 6%, 16%, elevenfold, eightfold and 21%. Four more cases have no calculated rate. Nearly all the rates are of silanes and germanes, and none is of Mo, W, Ru, Rh or Ir, nor of an exchange between centres, a silylation, an addition to an oxo or a transfer of O.", "In 47 random cases with a rate, most of them small, a separate search from other random starts gave one over ten times higher in 1 (2%), by 300,000 times, and over ten times lower in 2.", "DFT refines only the potential's lowest saddle for a stage, unless that fails. "], "molecules": {"Al(CH3CH(CH3)O)(CH3)2": {"spin": "singlet", "reacting_bonds": ["C–H 1.11 Å, order 0.92"], "charges_e": ["Al +0.61", "C +0.03"], "dipole_D": 0.99, "symmetry_number": 1}, "CF3": {"spin": "doublet", "dipole_D": 0.29, "symmetry_number": 3}, "Al(CH3C(CH3)O)(CH3)2": {"spin": "doublet", "charges_e": ["Al +0.62"], "dipole_D": 0.88, "symmetry_number": 1}, "CHF3": {"spin": "singlet", "reacting_bonds": ["C–H 1.10 Å, order 0.99"], "charges_e": ["C +0.21"], "dipole_D": 1.66, "symmetry_number": 3}}, "reaction_enthalpy_at_298_K_kJ_mol": {"ωB97M-V": -59.5, "PW6B95-D3(BJ)": -59.8, "PBE0-D3(BJ)": -58.2, "r²SCAN-D4": -57.6, "CCSD(T)": -56.3, "range": "3.5 kJ/mol, 6% of their mean size", "signs": "agree"}, "of_which_zero_point_kJ_mol": -2.0, "reaction_entropy_at_298_K_J_mol_K": 1.0, "ωB97M-V_reaction_free_energy_at_1_bar_kJ_mol": {"100 °C": -60.0, "200 °C": -60.2, "300 °C": -60.5, "400 °C": -60.8}, "paths": [{"whole_spin": "doublet", "tries": 224, "path": "The lowest found. A lower one may exist.", "stages": [{"saddle_between": "the reactants' complex and the products' complex, by descents on the potential, whose saddle is like this one", "imaginary_mode_cm-1": "494i", "enthalpy_over_the_free_reactants_at_298_K_kJ_mol": {"ωB97M-V": 0.6, "PW6B95-D3(BJ)": -2.6, "PBE0-D3(BJ)": -3.8, "r²SCAN-D4": -14.5, "range": "15.1 kJ/mol, of values near zero", "signs": "too near zero to tell"}, "of_which_zero_point_kJ_mol": -8.6, "entropy_at_298_K_J_mol_K": -182.6, "parting": ["C–H 1.20 Å, order 0.70"], "forming": ["C–H 1.64 Å, order 0.29"], "other_bonds_between_the_two": ["Al–F 2.35 Å, order 0.14"], "charge_on_the_first_reactants_atoms_e": -0.05, "spin_on_them": 0.36, "structure_Å": "Al 0.00 0.00 0.00; C 1.58 -0.11 -1.13; H 1.43 -0.79 -1.98; H 1.84 0.88 -1.54; H 2.46 -0.46 -0.56; C -0.02 0.77 1.79; H -0.75 0.28 2.46; H 0.97 0.69 2.28; H -0.28 1.84 1.76; C -3.48 0.31 0.50; H -2.86 0.78 1.28; H -3.79 1.10 -0.20; H -4.37 -0.11 0.97; C -2.69 -0.75 -0.25; H -2.37 -1.58 0.56; C -3.50 -1.51 -1.29; H -2.90 -2.30 -1.75; H -4.41 -1.96 -0.84; H -3.82 -0.81 -2.09; O -1.51 -0.28 -0.80; F -1.30 -2.62 2.60; C -1.33 -2.63 1.27; F -1.51 -3.86 0.82; F -0.10 -2.19 0.82"}], "lowest_complexes_found": [{"what": "the reactants' complex", "enthalpy_over_the_free_reactants_at_298_K_kJ_mol": {"ωB97M-V": -12.9, "PW6B95-D3(BJ)": -14.1, "PBE0-D3(BJ)": -12.2, "r²SCAN-D4": -18.6, "range": "6.4 kJ/mol, 44% of their mean size", "signs": "agree"}, "entropy_at_298_K_J_mol_K": -165.7, "parting": ["C–H 1.11 Å, order 0.93"], "forming": ["C–H 4.85 Å, order 0.00"], "other_bonds_between_the_two": ["Al–C 2.63 Å, order 0.17"], "charge_on_the_first_reactants_atoms_e": -0.15, "spin_on_them": 0.15}]}], "rates": {"°C": [100, 200, 300, 400], "log10_rate_constant_cm3_per_molecule_and_s": {"ωB97M-V": [-16.1, -15.9, -15.7, -15.5], "PW6B95-D3(BJ)": [-15.6, -15.5, -15.4, -15.3], "PBE0-D3(BJ)": [-15.4, -15.4, -15.3, -15.2], "r²SCAN-D4": [-13.9, -14.2, -14.3, -14.3], "range": [2.2, 1.7, 1.4, 1.2]}, "ωB97M-V_log10_chance_per_collision": [-6.6, -6.4, -6.3, -6.2], "ωB97M-V_limited_at_300_°C_by": "a saddle", "ωB97M-V_tunnelling_factor_at_the_highest_saddle": [1.0, 0.99, 0.99, 0.98]}, "run_times": ["search over shapes, conformers and spins, with the learned potential OrbMol-v2, 4 runs (4 to 20 atoms): 11 to 100 s each on 4 vCPUs (AMD EPYC, Intel Xeon).", "ωB97X-D3(BJ) relaxations and vibrations, and single points in four functionals, in PySCF, 2 runs (19 to 20 atoms): 726 to 1,784 s each on 8 vCPUs (AMD EPYC).", "ωB97X-D3(BJ) relaxations and vibrations, and single points in four functionals, in PySCF, 2 runs (4 to 5 atoms): 54 to 77 s each on 4 vCPUs (AMD EPYC).", "search for a reaction's path, with the learned potential OrbMol-v2, 2 runs (24 atoms): 910 to 1,004 s each on 16 vCPUs (AMD EPYC).", "ωB97X-D3(BJ) saddle search and vibrations, and single points in four functionals, in PySCF (24 atoms): 1,712 s on 16 vCPUs (AMD EPYC).", "ωB97X-D3(BJ) relaxation of a complex, its vibrations, and single points in four functionals, in PySCF (24 atoms): 3,066 s on 16 vCPUs (AMD EPYC).", "CCSD(T) in a triple-zeta basis, and MP2 in that and a quadruple-zeta one, in PySCF (20 atoms): 2,099 s on 16 vCPUs (Intel Xeon).", "CCSD(T) in a triple-zeta basis, and MP2 in that and a quadruple-zeta one, in PySCF, 2 runs (4 to 5 atoms): 69 to 154 s each on 4 vCPUs (AMD EPYC).", "CCSD(T) in a triple-zeta basis, and MP2 in that and a quadruple-zeta one, in PySCF (19 atoms): 8,367 s on 32 vCPUs (AMD EPYC)."]}